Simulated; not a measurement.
{"reaction": "TiI4 + BCl3 → TiClI3 + BCl2I", "what": "Exchange of ligands in the gas: I on Ti changes places with Cl on the B of BCl3.", "about": "One reaction of two uncharged molecules in the gas. The first is a precursor for atomic layer or chemical vapour deposition, a fragment of one or the product of its earlier exchanges, and the other a co-reactant, etchant, by-product or radical that it may meet. Such reactions run where doses overlap, and are only analogues of those on a surface. The reaction was listed by rule, so the same pair may react faster in another way, and its molecules may never have been made. Each is taken as a monomer, though some, such as BH3 and many of Al's, dimerise. Formulas show which atoms are joined, and no multiple bonds.", "method": {"program": "PySCF 2.15.1, in Gaussian basis sets with density fitting. Elements beyond Kr have scalar-relativistic core potentials, and lighter ones no relativity.", "search": "The learned potential OrbMol-v2 searched each molecule's shapes, conformers and spins. It sought the path from random guesses with the bonds half made, and by drawing the free molecules together, and followed each saddle down on both sides. Isomers of one complex are taken to interconvert freely.", "structures": "The lowest few forms of each molecule and the lowest path's saddles were relaxed in ωB97X-D3(BJ), in def2-TZVP with def2-SVP on C and H. So were that path's intermediates, and the reactants' complex and the deepest one where the potential binds them by over 34 kJ/mol, in one whole spin. That functional also gave the harmonic vibrations (by finite differences), the dipoles, the Mayer bond orders and the Hirshfeld charges, whose free atoms are spherical, spin-restricted Hartree–Fock ones.", "energies": "Single points on those structures in def2-TZVPD, with no counterpoise correction. ωB97M-V is the main method, and each molecule has the spin that is lowest in it. Open shells are unrestricted, and so is a singlet saddle, pair's complex or molecule with a partly filled d shell, where ωB97X-D3(BJ) finds that lower. Those states were tested for stability only in that functional, from which the others start. The d⁰ molecules of Cr, Ru and Os were tested too, unless a doubt says otherwise, but are taken as open shells only where all four functionals prefer that by 8 kJ/mol or more, since exact exchange favours it. Other singlet molecules are restricted and untested. r²SCAN has no exact exchange, and usually puts barriers too low. Spin–orbit coupling is left out, but for the levels of free O, OH and halogen atoms, which are from separate first-order PBE0 runs in our DFT code.", "CCSD(T)": "On restricted Hartree–Fock orbitals with a frozen core, in def2-TZVPP, plus MP2's change on going to def2-QZVPP. It isn't extrapolated to a complete basis. Transition metals' outer s and p shells, and the d shells of Ga to Br and In to I, are correlated in these valence bases with no counterpoise correction, which overbinds their saddles and complexes (by up to 26 kJ/mol, or 39%, in a few tests in MP2).", "thermal_terms": "Ideal gases at 1 bar, of rigid rotors with unscaled harmonic vibrations, each in one conformer. The entropy of modes under about 100 cm⁻¹ is damped by Grimme's formula. All the methods share these terms.", "rates": "Transition-state theory from the free reactants over each saddle, with Eckart's tunnelling. That is in series with their meeting, as hard spheres 5 Å across, and with the products' parting, by detailed balance with such a meeting (or for a single product, with its falling apart at kT/h). They're forward rates, in the limit of high pressure, with any complex in a steady state. An error of 10 kJ/mol changes one eightfold at 300 °C. The shared entropies' error can be tenfold too, and isn't in the spread."}, "known_errors": ["Against measurements on small molecules, ωB97M-V missed three of our five marks. Its reaction enthalpies are off by 7 kJ/mol on average (8%) in 27 cases with no transition metal, which passed, and by 20 (24%) in 14 with one, which missed. Its 16 rates of abstraction are off threefold on average, which passed. Its 12 other rates are off twentyfold, and their changes between like cases by 106%, which missed. The worst are its only two of transition metals: Ti(NMe2)4 with NH3 is ten million times too slow, for no known reason, and Fe(CO)4 with H2, which changes spin, 20,000 times too fast. Its 20 activation energies are off by 7 kJ/mol (42%), which missed. In that order CCSD(T), which lacks that Ti case, is off by 6%, 16%, elevenfold, eightfold and 21%. Four more cases have no calculated rate. Nearly all the rates are of silanes and germanes, and none is of Mo, W, Ru, Rh or Ir, nor of an exchange between centres, a silylation, an addition to an oxo or a transfer of O.", "In 47 random cases with a rate, most of them small, a separate search from other random starts gave one over ten times higher in 1 (2%), by 300,000 times, and over ten times lower in 2.", "DFT refines only the potential's lowest saddle for a stage, unless that fails. "], "molecules": {"TiI4": {"spin": "singlet", "reacting_bonds": ["Ti–I 2.49 Å, order 1.33"], "dipole_D": 0.0, "symmetry_number": 12}, "BCl3": {"spin": "singlet", "reacting_bonds": ["B–Cl 1.74 Å, order 1.33"], "charges_e": ["B +0.16"], "dipole_D": 0.0, "symmetry_number": 6}, "TiClI3": {"spin": "singlet", "reacting_bonds": ["Ti–Cl 2.15 Å, order 1.23"], "dipole_D": 0.54, "symmetry_number": 3}, "BCl2I": {"spin": "singlet", "reacting_bonds": ["B–I 2.11 Å, order 1.32"], "charges_e": ["B +0.11"], "dipole_D": 0.08, "symmetry_number": 2}}, "reaction_enthalpy_at_298_K_kJ_mol": {"ωB97M-V": 16.3, "PBE0-D3(BJ)": 19.1, "r²SCAN-D4": 17.1, "CCSD(T)": 22.0, "range": "5.7 kJ/mol, 31% of their mean size", "signs": "agree"}, "of_which_zero_point_kJ_mol": -0.8, "reaction_entropy_at_298_K_J_mol_K": 28.0, "ωB97M-V_reaction_free_energy_at_1_bar_kJ_mol": {"100 °C": 5.6, "200 °C": 2.4, "300 °C": -0.9, "400 °C": -4.3}, "paths": [{"whole_spin": "singlet", "tries": 192, "path": "The lowest found. A lower one may exist.", "stages": [{"saddle_between": "the reactants' complex and an intermediate with both the old and the new bonds, by descents in DFT", "imaginary_mode_cm-1": "97i", "enthalpy_over_the_free_reactants_at_298_K_kJ_mol": {"ωB97M-V": 38.1, "PBE0-D3(BJ)": 29.1, "r²SCAN-D4": 41.6, "range": "12.5 kJ/mol, 34% of their mean size", "signs": "agree"}, "of_which_zero_point_kJ_mol": 0.1, "entropy_at_298_K_J_mol_K": -158.4, "parting": ["Ti–I 2.61 Å, order 1.00", "B–Cl 1.83 Å, order 1.02"], "forming": ["Ti–Cl 2.70 Å, order 0.37", "B–I 2.68 Å, order 0.39"], "charge_on_the_first_reactants_atoms_e": 0.04, "structure_Å": "Ti 0.00 0.00 0.00; I 0.31 1.35 2.07; I -2.02 -1.50 0.09; I 1.78 -1.73 0.30; I 1.14 0.99 -2.13; Cl -1.80 1.82 -0.84; B -0.70 2.91 -1.81; Cl 0.17 4.13 -0.90; Cl -1.23 3.24 -3.44"}, {"saddle_between": "an intermediate with both the old and the new bonds and the products' complex, by descents in DFT", "imaginary_mode_cm-1": "170i", "enthalpy_over_the_free_reactants_at_298_K_kJ_mol": {"ωB97M-V": 53.3, "PBE0-D3(BJ)": 46.3, "r²SCAN-D4": 59.8, "range": "13.5 kJ/mol, 25% of their mean size", "signs": "agree"}, "of_which_zero_point_kJ_mol": -0.7, "entropy_at_298_K_J_mol_K": -154.7, "parting": ["Ti–I 2.92 Å, order 0.49", "B–Cl 2.46 Å, order 0.31"], "forming": ["Ti–Cl 2.28 Å, order 0.92", "B–I 2.18 Å, order 1.02"], "charge_on_the_first_reactants_atoms_e": 0.11, "structure_Å": "Ti 0.00 0.00 0.00; I -1.47 1.81 1.75; I 1.36 -1.09 -1.81; I -1.24 -1.96 0.91; I 1.94 0.60 1.52; Cl -3.21 3.61 -0.47; B -2.93 2.01 0.14; Cl -1.25 1.20 -1.48; Cl -4.13 0.76 0.01"}], "lowest_complexes_found": [{"what": "an intermediate with both the old and the new bonds", "enthalpy_over_the_free_reactants_at_298_K_kJ_mol": {"ωB97M-V": 39.7, "PBE0-D3(BJ)": 27.6, "r²SCAN-D4": 44.2, "range": "16.6 kJ/mol, 45% of their mean size", "signs": "agree"}, "entropy_at_298_K_J_mol_K": -152.1, "parting": ["Ti–I 2.70 Å, order 0.82", "B–Cl 1.91 Å, order 0.85"], "forming": ["Ti–Cl 2.49 Å, order 0.59", "B–I 2.31 Å, order 0.78"], "charge_on_the_first_reactants_atoms_e": 0.16}]}], "rates": {"°C": [100, 200, 300, 400], "log10_rate_constant_cm3_per_molecule_and_s": {"ωB97M-V": [-22.0, -20.4, -19.2, -18.4], "PBE0-D3(BJ)": [-21.1, -19.6, -18.6, -17.9], "r²SCAN-D4": [-22.9, -21.1, -19.8, -18.9], "range": [1.8, 1.5, 1.2, 1.0]}, "ωB97M-V_log10_chance_per_collision": [-12.4, -10.8, -9.7, -8.9], "ωB97M-V_limited_at_300_°C_by": "a saddle", "ωB97M-V_tunnelling_factor_at_the_highest_saddle": [1.0, 1.0, 1.0, 1.0]}, "doubts": ["Some of these results are doubtful; see the notes after them."], "notes_on_the_results": {"doubts": ["TiI4 didn't converge in PW6B95-D3(BJ).", "TiClI3 didn't converge in PW6B95-D3(BJ)."]}, "run_times": ["search over shapes, conformers and spins, with the learned potential OrbMol-v2, 4 runs (4 to 5 atoms): 11 to 19 s each on 4 vCPUs (AMD EPYC).", "ωB97X-D3(BJ) relaxations and vibrations, and single points in four functionals, in PySCF, 3 runs (4 to 5 atoms): 74 to 1,523 s each on 8 vCPUs (AMD EPYC, Intel Xeon).", "ωB97X-D3(BJ) relaxations and vibrations, and single points in four functionals, in PySCF (4 atoms): 66 s on 4 vCPUs (AMD EPYC).", "search for a reaction's path, with the learned potential OrbMol-v2, 2 runs (9 atoms): 168 to 240 s each on 16 vCPUs (AMD EPYC).", "ωB97X-D3(BJ) saddle search and vibrations, and single points in four functionals, in PySCF, 2 runs (9 atoms): 3,968 to 4,679 s each on 16 vCPUs (AMD EPYC).", "ωB97X-D3(BJ) relaxation of a complex, its vibrations, and single points in four functionals, in PySCF (9 atoms): 4,208 s on 16 vCPUs (AMD EPYC).", "CCSD(T) in a triple-zeta basis, and MP2 in that and a quadruple-zeta one, in PySCF, 2 runs (5 atoms): 1,306 to 2,501 s each on 16 vCPUs (AMD EPYC).", "CCSD(T) in a triple-zeta basis, and MP2 in that and a quadruple-zeta one, in PySCF (4 atoms): 63 s on 4 vCPUs (AMD EPYC).", "CCSD(T) in a triple-zeta basis, and MP2 in that and a quadruple-zeta one, in PySCF (4 atoms): 91 s on 8 vCPUs (AMD EPYC)."]}